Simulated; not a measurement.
{"title": "Diffusion of I through Al₃Sc, as an interstitial", "series": ["I in intermetallic compounds, between the sites", "Light impurities in Al₃Sc, between the sites"], "method": "Plane-wave PAW DFT in VASP 6.6.1, in a neutral periodic cell of the ideal crystal, of fixed size, with no spin–orbit coupling. The supercells have no spin, though PBEsol tested the guest's main structures for a moment. The learned potentials PET-OMat-S 1.0 and PET-MAD-S 1.6 proposed structures and shaped the optimiser's steps, and give none of the values. r²SCAN relaxed them with quicker settings: a coarse 2×2×2 k-mesh, a smearing of 0.2 eV, a cutoff of 400 eV, and softer PAW datasets, some with fewer semicore shells. Those also gave the guest's force constants, by central differences with the host held still. Its final energies are single points at 500 eV, with the recommended or harder datasets, on a 5×5×5 mesh in the coarse mesh's density (Harris's energy), extrapolated from a smearing of 0.1 eV to none. For those each structure was given any symmetry that it had within 0.1 Å, and stretched to those datasets' lattice, which was relaxed at 800 eV. r²SCAN+rVV10, PBEsol and RPBE gave single points at those structures on the coarse mesh, stretched to each one's own lattice (for r²SCAN+rVV10 only to first order, by the pressure), and take r²SCAN's correction for the mesh and its force constants. Each relaxed its own gases and elements.", "search": "Between them the potentials found 20 forms and tried 109 paths. r²SCAN's runs on those that could matter numbered 7 for single points, 1 for relaxations and 1 for searches for saddles. Each new saddle that converged was followed down to its ends. Twenty random cases were searched again, harder and from another seed but with the same potentials. They gave no path that was over 0.02 eV (1%) lower. The guest may push out a host atom that stays near, but the crystal has no other defect. In a real film, grain boundaries are often much faster than the lattice.", "definitions": "A migration barrier is the highest saddle of the lowest path found on which the guest can travel without end in those directions, over its lowest form. Directions are on the conventional cell's three axes. The diffusivity is a lone interstitial's, from harmonic transition-state theory for each hop found, summed over the crystal's network of them. It counts only the guest's own vibrations, and leaves out the host's, tunnelling, recrossing, expansion, melting and changes of phase. The theory fails where a barrier is under a few kT, and an error of 0.1 eV is 0.75 decades at 400 °C. The activation energy and D₀ are those of the tangent to ln D against 1/kT. The permeability is the interstitials' steady flux times a film's thickness, with 1 bar of each named gas on one side and no guest on the other. It assumes a dilute solution, surfaces in equilibrium with the gases, and that no compound of the guest forms, so under a reactive gas it's only a coefficient, to be scaled down to the guest's real activity. A relaxation volume is the defect's swelling of the crystal at a fixed shape: the rise in the cell's pressure times its volume, over the bulk modulus for an even scaling of the perfect crystal. A free crystal's can differ much where the crystal is anisotropic or its atoms shift under pressure, and a small one even in sign. The strain energy is roughly what the even swelling would release, and hasn't been taken off.", "known_errors": "We found no sound measurement for this sort of guest and host, so these values are unchecked. In tests, a still finer mesh moved barriers by up to 0.04 eV (3%) in eight cases, harder datasets at 600 eV by up to 0.01 eV (1%) in six, and a self-consistent density by as much in five. The fine mesh's own correction can be 0.2 eV (about 10%), so the path that the coarse one chose may not be quite the lowest. The cell's size wasn't tested. Relaxation volumes come from the coarse mesh, and were up to 12% off for five interstitials, and probably about 20% for copper's vacancy, though one doubtful test gave 50%. A hop that seemed to lie well under the highest had only one single point, which can miss its top.", "doubts": ["Some of these results are doubtful; see the notes after them."], "host": {"name": "Al₃Sc", "structure": "Cu₃Au type", "space_group": "Pm-3m (221)", "r²SCAN lattice constants, Å": [4.087, 4.087, 4.087], "r²SCAN bulk modulus, under a uniform stretch with no relaxation, GPa": 92, "supercell": "108 sites, about 12 Å or more from their images", "formation energy, eV per atom": {"r²SCAN": -0.49, "r²SCAN+rVV10": -0.49, "PBEsol": -0.47, "RPBE": -0.44}, "r²SCAN mean Bader charges, e": {"Al": -0.42, "Sc": 1.25}}, "traps": "In r²SCAN, the Al vacancy binds this guest by 3.99 eV. In r²SCAN, the Sc vacancy binds this guest by 2.44 eV. That vacancy isn't a plain one: with the guest a host atom takes another element's site. With vacancies in equilibrium, r²SCAN has at most about 10^-18 of the guests as interstitials at 400 °C. So a measured diffusivity would be that much lower, unless the guest moves faster with vacancies, which wasn't calculated. Such traps lower the effective diffusivity, but not the steady permeation by interstitials.", "values": {"migration barrier in all three dimensions, eV": {"static": {"r²SCAN": 1.34, "r²SCAN+rVV10": 1.35, "PBEsol": 1.23, "RPBE": 1.19}, "with zero-point energies": {"r²SCAN": 1.34, "r²SCAN+rVV10": 1.35, "PBEsol": 1.22, "RPBE": 1.19}}, "agreement": "r²SCAN, r²SCAN+rVV10, PBEsol and RPBE put the lowest static barrier from 1.19 to 1.35 eV, a spread of 12% of r²SCAN's value.", "diffusivity": {"log₁₀ D, with D in m²/s": {"100 °C": {"r²SCAN": -25.0, "r²SCAN+rVV10": -25.2, "PBEsol": -23.5, "RPBE": -23.0}, "400 °C": {"r²SCAN": -17.0, "r²SCAN+rVV10": -17.1, "PBEsol": -16.1, "RPBE": -15.9}, "800 °C": {"r²SCAN": -13.2, "r²SCAN+rVV10": -13.3, "PBEsol": -12.7, "RPBE": -12.5}}, "activation energy at 400 °C, eV": {"r²SCAN": 1.34, "r²SCAN+rVV10": 1.35, "PBEsol": 1.23, "RPBE": 1.19}, "log₁₀ D₀ at 400 °C, with D₀ in m²/s": {"r²SCAN": -6.9, "r²SCAN+rVV10": -6.9, "PBEsol": -6.9, "RPBE": -6.9}}, "log₁₀ of the permeability, in atoms m⁻¹ s⁻¹": {"under I₂": {"100 °C": {"r²SCAN": -75.9, "r²SCAN+rVV10": -73.5, "PBEsol": -69.3, "RPBE": -72.0}, "400 °C": {"r²SCAN": -34.3, "r²SCAN+rVV10": -32.9, "PBEsol": -30.6, "RPBE": -32.1}, "800 °C": {"r²SCAN": -14.9, "r²SCAN+rVV10": -14.1, "PBEsol": -12.6, "RPBE": -13.6}}, "under HI and H₂": {"100 °C": {"r²SCAN": -77.6, "r²SCAN+rVV10": -75.1, "PBEsol": -71.1, "RPBE": -73.2}, "400 °C": {"r²SCAN": -35.4, "r²SCAN+rVV10": -34.0, "PBEsol": -31.8, "RPBE": -33.0}, "800 °C": {"r²SCAN": -15.8, "r²SCAN+rVV10": -14.9, "PBEsol": -13.5, "RPBE": -14.3}}}}, "the lowest form, in r²SCAN": {"form": "The guest is on a site of Al, 0.31 Å from its centre. Site with no atom of its own within 0.7 Å: Al (4.4 Å from the guest). An atom of Al (3.0 Å from the guest) lies off the sites, or shares one. An atom of Al (5.4 Å from the guest) lies off the sites, or shares one.", "guest's nearest atoms' distances, Å": {"Al": [2.89, 2.89, 2.89, 2.89, 2.99, 3.39, 3.39, 3.39, 3.39, 3.75], "Sc": [2.94, 2.94, 2.94, 2.94]}, "guest's Bader charge, e": -1.18, "guest's Bader volume, Å³": 28.6, "quanta of the guest's vibrations, meV": [13, 14, 14], "relaxation volume, Å³": 43.5, "strain energy of the fixed cell, eV": 0.29, "atoms around the guest (x y z from it, Å)": "Al 0.00 -2.22 1.86; Al -2.22 0.00 1.86; Al 2.22 0.00 1.86; Al 0.00 2.22 1.86; Sc -2.07 -2.07 -0.30; Sc 2.07 -2.07 -0.30; Sc -2.07 2.07 -0.30; Sc 2.07 2.07 -0.30; Al 0.00 0.00 -2.99; Al 0.00 -2.46 -2.34; Al -2.46 0.00 -2.34; Al 2.46 0.00 -2.34; Al 0.00 2.46 -2.34"}, "the highest saddle for travel in all three dimensions, in r²SCAN": {"on a hop in which": "an atom of Al moves 2.52 Å, an atom of Al moves 2.52 Å and the guest moves 2.45 Å", "form": "The guest lies 1.52 Å from the nearest site, which is one of Al. Sites with no atom of their own within 0.7 Å: Al (1.5 Å from the guest), Al (1.5 Å from the guest). An atom of Al (2.6 Å from the guest) lies off the sites, or shares one. An atom of Al (2.6 Å from the guest) lies off the sites, or shares one.", "guest's nearest atoms' distances, Å": {"Al": [2.56, 2.56, 2.71, 2.71, 2.98, 2.98], "Sc": [2.82, 2.82]}, "guest's Bader charge, e": -1.57, "guest's Bader volume, Å³": 29.4, "quanta of the guest's vibrations across the path, meV": [16, 19], "relaxation volume, Å³": 47.2, "strain energy of the fixed cell, eV": 0.35, "atoms around the guest (x y z from it, Å)": "Al 0.00 -0.76 -2.45; Al 0.00 2.45 0.76; Al -2.47 -0.80 0.80; Al 2.46 -0.80 0.80; Sc -2.03 1.39 -1.39; Sc 2.03 1.39 -1.39; Al 0.00 -2.88 0.77; Al 0.00 -0.77 2.88"}, "path": {"about": "These hops can be repeated without end, with any steps between forms that differ by under 0.35 Å, which are taken to have no barrier and aren't listed. Energies here are r²SCAN's with the quicker settings, which can be 0.1 eV or more off, over form A, which is the lowest. A form with no energy wasn't fully relaxed in DFT, and its shape may be a learned potential's.", "forms": {"A": {"energy, eV": 0.0, "form": "The guest is on a site of Al, 0.31 Å from its centre. Site with no atom of its own within 0.7 Å: Al (4.4 Å from the guest). An atom of Al (3.0 Å from the guest) lies off the sites, or shares one. An atom of Al (5.4 Å from the guest) lies off the sites, or shares one.", "guest's nearest atoms' distances, Å": {"Al": [2.89, 2.89, 2.89, 2.89, 2.99, 3.39, 3.39, 3.39, 3.39, 3.75], "Sc": [2.94, 2.94, 2.94, 2.94]}}, "B": {"energy, eV": null, "form": "The guest is on a site of Al, 0.12 Å from its centre. Site with no atom of its own within 0.7 Å: Al (4.2 Å from the guest). An atom of Al (2.9 Å from the guest) lies off the sites, or shares one. An atom of Al (5.3 Å from the guest) lies off the sites, or shares one.", "guest's nearest atoms' distances, Å": {"Al": [2.91, 2.99, 2.99, 2.99, 2.99, 3.27, 3.27, 3.27, 3.27], "Sc": [2.96, 2.96, 2.96, 2.96]}}, "C": {"energy, eV": null, "form": "The guest is on a site of Al, 0.02 Å from its centre. Site with no atom of its own within 0.7 Å: Al (4.1 Å from the guest). An atom of Al (4.3 Å from the guest) lies off the sites, or shares one. An atom of Al (4.3 Å from the guest) lies off the sites, or shares one.", "guest's nearest atoms' distances, Å": {"Sc": [2.91, 2.91, 2.95, 2.96], "Al": [2.97, 2.98, 3.05, 3.05, 3.06, 3.06, 3.06, 3.07]}}}, "hops": [{"from": "B", "to": "C", "top, eV": null, "note": "No saddle was shown to join these forms. The path is a learned potential's or a straight one, which DFT checked only by single points."}, {"from": "C", "to": "B", "top, eV": null, "note": "No saddle was shown to join these forms. The path is a learned potential's or a straight one, which DFT checked only by single points."}, {"from": "A", "to": "A", "in which": "an atom of Al moves 2.52 Å, an atom of Al moves 2.52 Å and the guest moves 2.45 Å", "top, eV": 1.31}]}, "notes_on_the_results": {"doubts": ["In the lowest interstitial at least one of the host's atoms has left its own site, which may take a high barrier. The values assume that such an atom stays near, though it may go off altogether and leave the guest with a vacancy.", "The fixed cell holds 0.29 eV of strain with the lowest interstitial, and in a larger one its energy would probably be lower by half of that or more.", "The fixed cell holds 0.35 eV of strain with the highest saddle, and in a larger one its energy would probably be lower by half of that or more."]}, "run_times": ["a perfect crystal, relaxed in r²SCAN in VASP, 4 runs (1 to 4 atoms): 45 to 265 s each on 32 vCPUs (AMD EPYC).", "a perfect crystal, relaxed in PBEsol in VASP, 3 runs (1 to 4 atoms): 27 to 106 s each on 32 vCPUs (AMD EPYC).", "a perfect crystal, relaxed in RPBE in VASP, 3 runs (1 to 4 atoms): 27 to 97 s each on 32 vCPUs (AMD EPYC).", "a perfect crystal, relaxed in r²SCAN+rVV10 in VASP, 3 runs (1 to 4 atoms): 52 to 306 s each on 32 vCPUs (AMD EPYC).", "a reference gas, relaxed in r²SCAN in VASP, with its vibrations, 3 runs (2 atoms): 191 to 381 s each on 16 vCPUs (AMD EPYC, Intel Xeon).", "a reference gas, relaxed in PBEsol in VASP, with its vibrations, 3 runs (2 atoms): 65 to 195 s each on 16 vCPUs (AMD EPYC).", "a reference gas, relaxed in RPBE in VASP, with its vibrations, 3 runs (2 atoms): 65 to 102 s each on 16 vCPUs (AMD EPYC).", "a reference gas, relaxed in r²SCAN+rVV10 in VASP, with its vibrations, 3 runs (2 atoms): 435 to 550 s each on 16 vCPUs (AMD EPYC, Intel Xeon).", "single points in r²SCAN and r²SCAN+rVV10 in VASP, with Bader charges by critic2, and r²SCAN's levels on the fine mesh, 3 runs (108 to 109 atoms): 1,642 to 2,851 s each on 32 vCPUs (AMD EPYC, Intel Xeon).", "a PBEsol single point in VASP, on the coarse mesh, 3 runs (108 to 109 atoms): 322 to 536 s each on 16 vCPUs (AMD EPYC).", "a RPBE single point in VASP, on the coarse mesh, 3 runs (108 to 109 atoms): 428 to 764 s each on 16 vCPUs (AMD EPYC).", "a search for forms and paths with the learned potential PET-OMat-S 1.0, which only proposes structures (109 atoms): 1,617 s on 8 vCPUs (AMD EPYC).", "a search for forms and paths with the learned potential PET-MAD-S 1.6, which only proposes structures (109 atoms): 1,534 s on 8 vCPUs (AMD EPYC).", "the choice of the next runs, with any further paths from the learned potential PET-OMat-S 1.0, 5 runs: 3 to 121 s each on 4 vCPUs (AMD EPYC, Intel Xeon).", "a r²SCAN single point in VASP, to screen a proposed structure, 7 runs (109 atoms): 410 to 1,188 s each on 16 vCPUs (AMD EPYC, Intel Xeon).", "a r²SCAN relaxation in VASP, with the guest's force constants (109 atoms): 1,706 s on 32 vCPUs (Intel Xeon).", "a r²SCAN search for a saddle in VASP, with the guest's force constants and a descent to its ends (109 atoms): 3,366 s on 32 vCPUs (AMD EPYC).", "PBEsol single points in VASP, with and without spin, 2 runs (109 atoms): 1,149 to 1,425 s each on 16 vCPUs (AMD EPYC)."]}